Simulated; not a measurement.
{"formula": "Pd12Au6In", "space_group": "R-3", "property": "plasma frequency and Fermi velocity", "method": {"name": "r²SCAN", "program": "The DFT code and BoltzTraP2 26.3.1", "known_error": "In our tests on 28 metals, its plasma frequencies missed the measured ones by 13% in the median and were mostly too high, most of all in the magnets Fe and FeSn, at 1.7 and 2.6 times the measured."}, "notes": ["BoltzTraP2 interpolated the bands from 8143 irreducible k-points. The sums over the Fermi surface are at 300 K, without spin–orbit coupling. The plasma frequency is Drude's, unscreened. All electrons are taken to have one mean free path λ, which isn't calculated. Correlations that make electrons heavier are left out."], "caution": "Some of these results are doubtful; see the notes after them.", "structure": {"cell": {"a": 12.31, "c": 6.916}, "sites": [["Pd", "18f", 0.0174, 0.1393, 0.6672], ["Pd", "18f", 0.0714, 0.5615, 0.6661], ["Au", "18f", 0.034, 0.279, 0.3331], ["In", "3a", 0, 0, 0]], "relaxed_in": "r²SCAN", "starting_structure": "a guess, made by putting other elements into another crystal's structure, and relaxing or resizing it with learned potentials"}, "values": {"plasma_frequency_eV": 3.45, "rms_fermi_velocity_1e5_m_per_s": 2.8, "resistivity_times_mean_free_path_1e-16_ohm_m2": 16.4, "lowest_plasma_frequency_eV": 2.99, "highest_plasma_frequency_eV": 4.21, "resistivity_times_mean_free_path_along_best_axis_1e-16_ohm_m2": 11.3, "resistivity_times_mean_free_path_along_worst_axis_1e-16_ohm_m2": 21.2}, "ground_state": {"method": "r²SCAN", "program": "dft", "energy_above_hull_meV_per_atom": 4, "magnetic_order": "none"}, "notes_on_the_results": {"notes": ["The plasma frequency is 2.99 eV in the ab plane and 4.21 along c, with a root mean square of 3.45. On their own k-mesh, these sums have 0.93 states per eV and atom at the Fermi level.", "The resistivity times λ is 21.2 × 10⁻¹⁶ Ω m² in the ab plane and 11.3 along c, with a harmonic mean of 16.4.", "These figures aren't quite converged: between the two densest k-meshes that were used, the lowest, the middle and the highest plasma frequency differ by 0.13, 0.13 and 0.15 eV, and their root mean square by 4%."]}, "run_times": {"this_property": ["r²SCAN single point with band energies, 32 runs (19 atoms, 175 k-points): from 25 s to 1.8 min (both of those: bands at 459 k-points) on 16 vCPUs, summing to 32 min.", "BoltzTraP2, band interpolation and Boltzmann transport, 5 runs (19 atoms, 15 bands): from 7 s (50 irreducible k-points) to 48 s (2,754 irreducible k-points) on 4 vCPUs (AMD EPYC), summing to 99 s.", "BoltzTraP2, band interpolation and Boltzmann transport (19 atoms, 15 bands, 8,143 irreducible k-points): 3.6 min on 32 vCPUs (AMD EPYC).", "Together these used 11 vCPU-hours."]}}